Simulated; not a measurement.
{"formula": "Hf3NiBe2Al3", "space_group": "P-62m", "property": "Bader charges", "method": {"name": "r²SCAN, with Bader's analysis of the density", "program": "our DFT code", "known_error": "In our tests on over 100 crystals, our DFT code's and VASP's mean charges of an element differed by 0.01 e in the median, and by about 0.3 e at most, in perchlorates, where our DFT code's match a calculation with all the electrons."}, "notes": ["A Bader charge is not an oxidation state: in a salt it's usually smaller, and in an alloy it also counts how the atoms share the space.", "Our own script averages the atoms' charges, and gives any maximum of the density on a bond between two like atoms of a non-metal or metalloid to those atoms.", "Electrons between the atoms, as in an electride, count as an atom's unless the density has a maximum there.", "The values leave out spin–orbit coupling."], "structure": {"cell": {"a": 6.343, "c": 3.898}, "sites": [["Hf", "3f", 0.4164, 0, 0], ["Ni", "1a", 0, 0, 0], ["Be", "2d", "1/3", "2/3", 0.5], ["Al", "3g", 0.7524, 0, 0.5]], "relaxed_in": "r²SCAN", "starting_structure": "a guess, made by putting other elements into another crystal's structure, and relaxing or resizing it with learned potentials"}, "values": {"mean_charges_e": {"Hf": 1.26, "Ni": -3.1, "Be": -0.15, "Al": -0.13}, "mean_basin_volumes_Å3": {"Hf": 15.5, "Ni": 23.6, "Be": 9.8, "Al": 15.4}}, "ground_state": {"method": "r²SCAN", "program": "our DFT code", "energy_above_hull_meV_per_atom": 0, "magnetic_order": "none"}, "run_times": {"this_property": ["Our DFT code, r²SCAN single point with Bader charges (9 atoms, 832 k-points): 69 s on 4 vCPUs (Intel Xeon)."]}}